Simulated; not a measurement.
{"formula": "Ga6Ge5", "space_group": "R-3c", "property": "plasma frequency and Fermi velocity", "method": {"name": "r²SCAN", "program": "The DFT code and BoltzTraP2 26.3.1", "known_error": "In our tests on 28 metals, its plasma frequencies missed the measured ones by 13% in the median and were mostly too high, most of all in the magnets Fe and FeSn, at 1.7 and 2.6 times the measured."}, "caution": "Some of these results are doubtful; see the notes after them.", "structure": {"cell": {"a": 11.496, "c": 11.593}, "sites": [["Ga", "36f", 0.0787, 0.2393, 0.4061], ["Ge", "12c", 0, 0, 0.1442], ["Ge", "18e", 0.3564, 0, 0.25]], "relaxed_in": "r²SCAN", "starting_structure": "a guess, made by putting other elements into another crystal's structure, and relaxing or resizing it with learned potentials"}, "values": {"plasma_frequency_eV": null, "rms_fermi_velocity_1e5_m_per_s": null, "resistivity_times_mean_free_path_1e-16_ohm_m2": null}, "ground_state": {"method": "r²SCAN", "program": "dft", "energy_above_hull_meV_per_atom": 70, "magnetic_order": "none"}, "notes_on_the_results": {"notes": ["BoltzTraP2 interpolated the bands from 8556 irreducible k-points. The sums over the Fermi surface are at 300 K, without spin–orbit coupling. The plasma frequency is Drude's, unscreened. All electrons are taken to have one mean free path λ, which isn't calculated. Correlations that make electrons heavier are left out. The figures below failed a check, so they are only a guide, and aren't given as values.", "The plasma frequency is 0.27 eV in the ab plane and 0.26 along c, with a root mean square of 0.26. The root-mean-square velocity is 5.42 × 10⁵ m/s. On their own k-mesh, these sums have 0.002 states per eV and atom at the Fermi level.", "The resistivity times λ is 4500 × 10⁻¹⁶ Ω m² in the ab plane and 5800 along c, with a harmonic mean of 4800. A product of over 999 isn't given as a value, since it is only rough, and the k-mesh's noise can make it far too low.", "With under 0.02 states per eV and atom at the Fermi level the sums are unsure, since the k-meshes may miss or misjudge such small pockets of carriers.", "These figures aren't quite converged: between the two densest k-meshes that were used, the lowest, the middle and the highest plasma frequency differ by 0.01, 0.01 and 0.01 eV, and their root mean square by 4%.", "The remaining notes are on the crystal's structure and ground state.", "The ground state's bands, in r²SCAN, touch or overlap only slightly, and that functional can close a real gap."]}, "run_times": {"this_property": ["r²SCAN single point with band energies, 20 runs (22 atoms, 54 k-points): from 11 s (bands at 28 k-points) to 3.1 min (bands at 1,426 k-points) on 16 vCPUs (AMD EPYC), summing to 33 min.", "BoltzTraP2, band interpolation and Boltzmann transport, 5 runs (22 atoms): from 2 s (7 bands, 28 irreducible k-points) to 6 s (7 bands, 1,029 irreducible k-points) on 4 vCPUs (Intel Xeon), summing to 15 s.", "BoltzTraP2, band interpolation and Boltzmann transport, 2 runs (22 atoms, 7 bands): 59 s (3,290 irreducible k-points) and 7.6 min (8,556 irreducible k-points) on 32 vCPUs (AMD EPYC).", "Together these used 13 vCPU-hours."]}}